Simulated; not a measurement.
{"property": "local vibrational modes of a defect", "host": "4H-SiC", "formula": "SiC", "defect": "Ti on a site of Si paired with an interstitial F", "symbol": "Ti_Si–F_i", "charge": "+1", "space_group_of_the_host": "P6_3mc", "series": ["Local modes of an interstitial F paired with another defect, in 4H-SiC", "Local modes of Ti_Si–F_i in 4H-SiC, by charge", "Local modes of Ti_Si–F_i(+1) across hosts"], "method": "Every value is calculated by DFT, and not measured, in the plane-wave PAW program VASP 6.6.1, and is in the meta-GGA r²SCAN unless it's under another method's name. The cell has 96 sites, on the lattice of r²SCAN in our DFT code, with one mean-value k-point, a cutoff of 500 eV and the PAW files C_GW_new, F_GW_new, Si and Ti_sv_GW. Its charge has a uniform background, and its forces no correction for that. Each run began with a rough one in PBEsol, from neutral atoms, whose mismatch in charge can set off a BRMIX warning there. The form and spin that it starts from were the lowest at this charge in HSE06, in a search of many sites, shapes and spins in our DFT code, on an earlier build, in which this charge is stable for some Fermi levels. That leaves out states whose carrier spreads into the host's bands. Such a search misses a lower form in about 4% of cases. r²SCAN relaxed that start, and moved the light atom (F#1) by ±0.02 Å along three axes. The other force constants began as the perfect supercell's in r²SCAN, with guessed springs for new bonds. Those that a local mode needs were then calculated, by further moves along it, until at least 95% of it lay along calculated moves. That analysis is by our own code. To compare methods, the screened hybrid HSE06 and the GGAs PBEsol and RPBE were each set to relax the defect in that cell, and to move it there along the highest of those modes, up to three (only the highest of a degenerate set), allowing for a small change in their shape. All keep that one lattice. Each method's own would change its values. There is no dispersion term, spin–orbit coupling, temperature or zero-point expansion of the lattice.", "lab_check": "For modes of heavier atoms, r²SCAN passed a check against 45 measured lines in semiconductors, with none in an oxide. It found no mode for one. Its harmonic values of the rest were 2.0% off on average and 9% at worst, and its changes between defects in one host were 8% off, with the right sign in 269 of the 270 that were over 3%. HSE06 was about 2% off, and PBEsol and RPBE 3 to 4% too low. Over both H and heavier atoms, 45 isotope shifts were 4.6% off. Most of the measured lines were read in abstracts, reviews and tables, and no mode in a gap of the host's bands was among them.", "known_error": "In 95 defects in oxides, nitrides and other crystals with wide gaps, a cell of about twice this size changed local modes by 0.5% on average and 2.6% at most, but for one that relaxed otherwise. A 2×2×2 k-mesh changed those of about 120 defects by 0.2% on average and 3% at most. Harder PAW files at 950 eV changed 115 defects' modes by 0.5% on average and 7% at most. Moving every atom changed three defects' by at most 0.2%. A mode near a band's edge can count as local in one cell and not in another, and one can be missed if it's weakly localised, above all in a gap, or if it lies mostly on a displaced neighbour. Under 1,000 cm⁻¹ HSE06's values, which come from its forces, are now and then rough. ", "definitions": "A local mode here lies outside the perfect crystal's phonon bands (over 1% above their top, or in a gap and 2.5% clear of them), and has at least 30% of its kinetic energy on the light atoms and their neighbours. The defect's other atoms may have modes of their own, which are given apart, and only where they were calculated and lie over 2% above the bands. The point group is that of the atoms within about 3 Å of the defect, to 0.05 Å. Modes that it makes degenerate are given as one, at their mean, since the cell's shape and its k-points can split them, and can lower the point group too. Wavenumbers are harmonic unless they're called anharmonic, and are for each element's commonest isotope. Whether a mode shows in infrared absorption or Raman scattering isn't calculated. A light atom's force constants and own wavenumbers are with every other atom held, along its three principal axes, and aren't lines of a spectrum. Its quartiles are those of the wavenumbers among which its kinetic energy along that axis is shared once all atoms move. Inside the host's bands these are rough, since they rest mostly on the perfect crystal's force constants, and are no sharp lines. A small v is a vacancy.", "structure_in_r²SCAN": {"shape": "One F lies 0.89 Å from a 4-fold site of Si, with 1 C at 1.44 Å and 1 Ti at 1.85 Å. One Ti lies 0.96 Å from a 4-fold site of Si, with 1 F at 1.85 Å, 4 C at 1.99 to 2.11 Å and 3 Si at 2.54 Å. Those two atoms are 1.85 Å apart.", "point_group": "within 0.15 Å of C3v", "atoms_Å": {"F#1": "0.000 0.000 0.000", "C#2": "-0.023 0.030 1.435", "Ti#3": "-0.021 0.027 -1.849"}, "largest_force_left_eV/Å": 0.007}, "electrons_in_r²SCAN": {"net_spin_μB": 0, "least_gap_within_one_spin_at_the_k_point_eV": 2.67, "energies_of_other_net_spins_above_it_unrelaxed_eV": {"2 μB": 2.6}}, "top_of_the_host's_phonon_bands_in_r²SCAN": "956 cm⁻¹, from the force constants of a perfect cell of 160 sites. Those lack the long-range field of the longest longitudinal optical waves, which may lie higher, or in a gap. Without that field a gap among the optical bands can also close, and a mode in it then isn't listed.", "local_modes": [{"r²SCAN_wavenumber_cm⁻¹": 1001, "degeneracy": 1, "lies": "5% above the host's phonon bands, but so near them that the longest longitudinal optical waves, which the cell lacks, may reach it", "motion": "It mainly stretches C#2–F#1.", "shares_of_its_kinetic_energy": {"F#1": 0.5, "C#2": 0.34}, "moves_for_a_longest_of_1": {"F#1": "0.01 -0.01 -0.96", "C#2": "-0.05 0.04 1.00", "Ti#3": "0.00 0.00 0.07"}, "changes_of_bonds_with_those_moves": {"F#1–C#2": 1.96, "F#1–Ti#3": -1.04}, "direction_of_F#1's_move": "1° from the c axis", "isotopes_in_r²SCAN": [{"change": "¹³C in place of ¹²C at C#2", "wavenumber_cm⁻¹": 988, "shift_cm⁻¹": -12.4}], "by_method_cm⁻¹": {"r²SCAN": 1001, "HSE06": 1045, "PBEsol": 965, "RPBE": 951}, "methods'_range_as_%_of_their_mean": 9.5}], "light_atoms_in_r²SCAN": [{"atom": "F#1", "neighbours_Å": {"C#2": 1.435, "Ti#3": 1.849}, "angle_between_them_°": 177, "principal_axes": [{"axis": "-0.01 0.01 1.00", "force_constant_eV/Å²": 47.2, "own_wavenumber_cm⁻¹": 822, "quartiles_cm⁻¹": [600, 940, 1000]}, {"axis": "0.99 -0.16 0.01", "force_constant_eV/Å²": 1.65, "own_wavenumber_cm⁻¹": 154, "quartiles_cm⁻¹": [80, 80, 80]}, {"axis": "0.16 0.99 0.00", "force_constant_eV/Å²": 1.4, "own_wavenumber_cm⁻¹": 142, "quartiles_cm⁻¹": [50, 50, 50]}]}], "bonds_by_method_Å": {"F#1–C#2": {"r²SCAN": 1.435, "HSE06": 1.418, "PBEsol": 1.44, "RPBE": 1.453}}, "host_crystal": {"primitive_cell_Å": ["3.0779 0.0000 0.0000", "-1.5390 2.6655 0.0000", "0.0000 0.0000 10.0772"], "supercell_matrices": {"96 sites": [[4, 2, 0], [-2, 2, 0], [1, 2, 1]]}}, "run_times": ["r²SCAN relaxation, force constants and local modes, in VASP, in the small cell (97 atoms): 1,482 s on 16 vCPUs (AMD EPYC).", "HSE06 relaxation and displacements, in VASP, in the small cell (97 atoms): 1,302 s on 32 vCPUs (AMD EPYC).", "PBEsol relaxation and displacements, in VASP, in the small cell (97 atoms): 458 s on 16 vCPUs (Intel Xeon).", "RPBE relaxation and displacements, in VASP, in the small cell (97 atoms): 453 s on 16 vCPUs (Intel Xeon).", "r²SCAN single point at another spin, in VASP, in the small cell (97 atoms): 191 s on 16 vCPUs (Intel Xeon)."]}